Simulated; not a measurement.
{"formula": "Pt5B", "space_group": "P2_1/c", "property": "electric field gradients and quadrupole couplings", "method": {"name": "r²SCAN", "program": "dft", "known_error": "In our tests on 74 crystals, 83 quadrupole couplings of various elements lay typically 10% from the measured ones, and within 25% four times in five, though small ones can be far off."}, "notes": ["Spin–orbit coupling is left out, which can move the gradients at and beside Pt. In our tests it moved some heavy elements' by next to nothing, and Bi's in Bi₂Se₃ by over half."], "caution": "Some of these results are doubtful; see the notes after them.", "values": {"sites": null}, "structure": {"cell": {"a": 6.335, "b": 8.381, "c": 8.982, "beta": 134.29}, "sites": [["Pt", "4e", 0.0023, 0.1262, 0.2428], ["Pt", "4e", 0.202, 0.6167, 0.6508], ["Pt", "4e", 0.2073, 0.1254, 0.6531], ["Pt", "4e", 0.3792, 0.1256, 0.0344], ["Pt", "4e", 0.4116, 0.626, 0.048], ["B", "4e", 0.2153, 0.6337, 0.1599]], "relaxed_in": "r²SCAN", "starting_structure": "a guess, made by putting other elements into another crystal's structure, and relaxing or resizing it with learned potentials"}, "ground_state": {"method": "r²SCAN", "program": "dft", "energy_above_hull_meV_per_atom": 45, "magnetic_order": "none"}, "notes_on_the_results": {"notes": ["The gradients are for atoms at rest. Vzz is the tensor's principal value of largest size, in 10²¹ V/m², and η its asymmetry. A site's number counts its element's sites in the structure's order. None is given as a value, since a gradient at Pt didn't settle.", "At Pt1, Vzz = +3.43 towards a neighbouring B and η = 0.84. A coarser mesh of k-points changes it by 12%.", "The gradient at Pt2 didn't settle, since its Vzz of about +1.25 changes by 0.35 on a coarser mesh of k-points.", "At Pt3, Vzz = −1.64 at 80° to its shortest bond (to B) and η = 0.73. A coarser mesh of k-points changes it by 11%.", "At Pt4, Vzz = −3.37 at 86° to its shortest bond (to B) and η = 0.91. A coarser mesh of k-points changes it by 8%.", "At Pt5, Vzz = +4.11 towards a neighbouring B and η = 0.67.", "By Löwdin's projections, Pt1's d orbitals hold 8.98 electrons, and dxy + dx²−y² − (dxz + dyz)/2 − dz² is +0.20, with z along the axis of Vzz; Pt4's d orbitals hold 8.98 electrons, and dxy + dx²−y² − (dxz + dyz)/2 − dz² is −0.10, with z along the axis of Vzz; Pt5's d orbitals hold 8.98 electrons, and dxy + dx²−y² − (dxz + dyz)/2 − dz² is +0.22, with z along the axis of Vzz. These counts move charge from anions to cations, so they compare only between sites with like neighbours, and to about 0.03 electron. A positive imbalance makes Vzz more positive, but uneven p orbitals, which aren't counted, often outweigh it.", "Vzz at other sites: B −0.21 (with η = 0.94, so of unsure sign).", "At another element's site that isn't called unsure, a coarser mesh of k-points may change the gradient by up to a quarter, or by 0.04 × 10²¹ V/m² where it is small."]}, "run_times": {"this_property": ["r²SCAN single point with electric field gradients, 2 runs (24 atoms, 800 eV cutoff): 82 s (256 k-points) and 2.7 min (588 k-points) on 16 vCPUs (AMD EPYC).", "r²SCAN single point (24 atoms, 256 k-points): 49 s on 16 vCPUs (AMD EPYC).", "Together these used 79 vCPU-minutes."]}}